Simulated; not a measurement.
{"reaction": "SiH(CH3)3 + OH → SiH(CH2)(CH3)2 + H2O", "what": "Abstraction in the gas: OH takes H from C.", "about": "One reaction of two uncharged molecules in the gas. The first is a precursor for atomic layer or chemical vapour deposition, a fragment of one or the product of its earlier exchanges, and the other a co-reactant, etchant, by-product or radical that it may meet. Such reactions run where doses overlap, and are only analogues of those on a surface. The reaction was listed by rule, so the same pair may react faster in another way, and its molecules may never have been made. Each is taken as a monomer, though some, such as BH3 and many of Al's, dimerise. Formulas show which atoms are joined, and no multiple bonds.", "method": {"program": "PySCF 2.15.1, in Gaussian basis sets with density fitting. Elements beyond Kr have scalar-relativistic core potentials, and lighter ones no relativity.", "search": "The learned potential OrbMol-v2 searched each molecule's shapes, conformers and spins. It sought the path from random guesses with the bonds half made, and by drawing the free molecules together, and followed each saddle down on both sides. Isomers of one complex are taken to interconvert freely.", "structures": "The lowest few forms of each molecule and the lowest path's saddles were relaxed in ωB97X-D3(BJ), in def2-TZVP with def2-SVP on C and H. So were that path's intermediates, and the reactants' complex and the deepest one where the potential binds them by over 34 kJ/mol, in one whole spin. That functional also gave the harmonic vibrations (by finite differences), the dipoles, the Mayer bond orders and the Hirshfeld charges, whose free atoms are spherical, spin-restricted Hartree–Fock ones.", "energies": "Single points on those structures in def2-TZVPD, with no counterpoise correction. ωB97M-V is the main method, and each molecule has the spin that is lowest in it. Open shells are unrestricted, and so is a singlet saddle, pair's complex or molecule with a partly filled d shell, where ωB97X-D3(BJ) finds that lower. Those states were tested for stability only in that functional, from which the others start. The d⁰ molecules of Cr, Ru and Os were tested too, unless a doubt says otherwise, but are taken as open shells only where all four functionals prefer that by 8 kJ/mol or more, since exact exchange favours it. Other singlet molecules are restricted and untested. r²SCAN has no exact exchange, and usually puts barriers too low. Spin–orbit coupling is left out, but for the levels of free O, OH and halogen atoms, which are from separate first-order PBE0 runs in our DFT code.", "CCSD(T)": "On restricted Hartree–Fock orbitals with a frozen core, in def2-TZVPP, plus MP2's change on going to def2-QZVPP. It isn't extrapolated to a complete basis. Transition metals' outer s and p shells, and the d shells of Ga to Br and In to I, are correlated in these valence bases with no counterpoise correction, which overbinds their saddles and complexes (by up to 26 kJ/mol, or 39%, in a few tests in MP2).", "thermal_terms": "Ideal gases at 1 bar, of rigid rotors with unscaled harmonic vibrations, each in one conformer. The entropy of modes under about 100 cm⁻¹ is damped by Grimme's formula. All the methods share these terms.", "rates": "Transition-state theory from the free reactants over each saddle, with Eckart's tunnelling. That is in series with their meeting, as hard spheres 5 Å across, and with the products' parting, by detailed balance with such a meeting (or for a single product, with its falling apart at kT/h). They're forward rates, in the limit of high pressure, with any complex in a steady state. An error of 10 kJ/mol changes one eightfold at 300 °C. The shared entropies' error can be tenfold too, and isn't in the spread."}, "known_errors": ["Against measurements on small molecules, ωB97M-V missed three of our five marks. Its reaction enthalpies are off by 7 kJ/mol on average (8%) in 27 cases with no transition metal, which passed, and by 20 (24%) in 14 with one, which missed. Its 16 rates of abstraction are off threefold on average, which passed. Its 12 other rates are off twentyfold, and their changes between like cases by 106%, which missed. The worst are its only two of transition metals: Ti(NMe2)4 with NH3 is ten million times too slow, for no known reason, and Fe(CO)4 with H2, which changes spin, 20,000 times too fast. Its 20 activation energies are off by 7 kJ/mol (42%), which missed. In that order CCSD(T), which lacks that Ti case, is off by 6%, 16%, elevenfold, eightfold and 21%. Four more cases have no calculated rate. Nearly all the rates are of silanes and germanes, and none is of Mo, W, Ru, Rh or Ir, nor of an exchange between centres, a silylation, an addition to an oxo or a transfer of O.", "In 47 random cases with a rate, most of them small, a separate search from other random starts gave one over ten times higher in 1 (2%), by 300,000 times, and over ten times lower in 2.", "DFT refines only the potential's lowest saddle for a stage, unless that fails. "], "molecules": {"SiH(CH3)3": {"spin": "singlet", "reacting_bonds": ["C–H 1.10 Å, order 0.93"], "charges_e": ["C -0.24"], "dipole_D": 0.64, "symmetry_number": 3}, "OH": {"spin": "doublet", "dipole_D": 1.75, "symmetry_number": 1}, "SiH(CH2)(CH3)2": {"spin": "doublet", "dipole_D": 0.62, "symmetry_number": 1}, "H2O": {"spin": "singlet", "reacting_bonds": ["O–H 0.96 Å, order 1.00"], "dipole_D": 2.05, "symmetry_number": 2}}, "reaction_enthalpy_at_298_K_kJ_mol": {"ωB97M-V": -65.5, "PW6B95-D3(BJ)": -64.9, "PBE0-D3(BJ)": -67.0, "r²SCAN-D4": -73.3, "CCSD(T)": -72.3, "range": "8.4 kJ/mol, 12% of their mean size", "signs": "agree"}, "of_which_zero_point_kJ_mol": -2.8, "reaction_entropy_at_298_K_J_mol_K": 23.5, "ωB97M-V_reaction_free_energy_at_1_bar_kJ_mol": {"100 °C": -74.1, "200 °C": -76.3, "300 °C": -78.4, "400 °C": -80.5}, "paths": [{"whole_spin": "doublet", "tries": 200, "path": "The lowest found. A lower one may exist.", "stages": [{"saddle_between": "the reactants' complex and the products' complex, by descents on the potential, whose saddle is like this one", "imaginary_mode_cm-1": "585i", "enthalpy_over_the_free_reactants_at_298_K_kJ_mol": {"ωB97M-V": 0.9, "PW6B95-D3(BJ)": -9.2, "PBE0-D3(BJ)": -13.8, "r²SCAN-D4": -25.3, "CCSD(T)": 6.2, "range": "31.5 kJ/mol, 284% of their mean size", "signs": "differ"}, "of_which_zero_point_kJ_mol": -5.3, "entropy_at_298_K_J_mol_K": -120.1, "parting": ["C–H 1.19 Å, order 0.70"], "forming": ["O–H 1.37 Å, order 0.35"], "charge_on_the_first_reactants_atoms_e": 0.08, "spin_on_them": 0.35, "structure_Å": "C 0.00 0.00 0.00; H -1.02 0.34 -0.26; H 0.35 0.59 0.86; H -0.06 -1.05 0.32; Si 1.13 0.20 -1.47; H 2.52 -0.20 -1.09; C 0.55 -0.83 -2.92; H 0.50 -1.90 -2.65; H -0.45 -0.51 -3.23; H 1.23 -0.73 -3.78; C 1.16 2.00 -1.98; H 0.02 2.21 -2.25; H 1.74 2.22 -2.89; H 1.42 2.71 -1.18; O -1.27 2.55 -2.59; H -1.10 3.48 -2.81"}]}], "rates": {"°C": [100, 200, 300, 400], "log10_rate_constant_cm3_per_molecule_and_s": {"ωB97M-V": [-12.8, -12.7, -12.7, -12.6], "PW6B95-D3(BJ)": [-11.5, -11.7, -11.8, -11.8], "PBE0-D3(BJ)": [-10.9, -11.2, -11.4, -11.5], "r²SCAN-D4": [-9.5, -10.0, -10.3, -10.6], "CCSD(T)": [-13.6, -13.3, -13.1, -13.0], "range": [4.1, 3.3, 2.8, 2.4]}, "ωB97M-V_log10_chance_per_collision": [-3.6, -3.6, -3.5, -3.5], "ωB97M-V_limited_at_300_°C_by": "a saddle", "ωB97M-V_tunnelling_factor_at_the_highest_saddle": [1.2, 1.1, 1.1, 1.1]}, "run_times": ["search over shapes, conformers and spins, with the learned potential OrbMol-v2, 4 runs (2 to 14 atoms): 9 to 17 s each on 4 vCPUs (Intel Xeon).", "ωB97X-D3(BJ) relaxations and vibrations, and single points in four functionals, in PySCF, 4 runs (2 to 14 atoms): 7 to 467 s each on 4 vCPUs (AMD EPYC).", "search for a reaction's path, with the learned potential OrbMol-v2, 2 runs (16 atoms): 249 to 272 s each on 16 vCPUs (AMD EPYC).", "ωB97X-D3(BJ) saddle search and vibrations, and single points in four functionals, in PySCF (16 atoms): 564 s on 8 vCPUs (AMD EPYC).", "CCSD(T) in a triple-zeta basis, and MP2 in that and a quadruple-zeta one, in PySCF, 2 runs (13 to 16 atoms): 1,046 to 7,805 s each on 16 vCPUs (AMD EPYC).", "CCSD(T) in a triple-zeta basis, and MP2 in that and a quadruple-zeta one, in PySCF (14 atoms): 525 s on 8 vCPUs (Intel Xeon).", "CCSD(T) in a triple-zeta basis, and MP2 in that and a quadruple-zeta one, in PySCF, 2 runs (2 to 3 atoms): 5 s each on 4 vCPUs (AMD EPYC)."]}